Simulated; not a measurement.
{"film": "amorphous In–Si oxide (In:Si = 5:1)", "defect": "one H in an oxygen vacancy", "series": "Single H atoms in oxygen vacancies in amorphous In–Si oxide (In:Si = 5:1), from site to site", "method": "Plane-wave PAW DFT in our DFT code, at the one k-point (¼, ¼, ¼) and at the film's own fixed lattice. r²SCAN found the structures, with the middle of a smooth cutoff at 330 eV in the searches and then at 540 eV. HSE06, DD-PBE0 and HISS are single points at those structures, at 510 eV. DD-PBE0 has 1/ε∞ = 0.274 of exact exchange, by the film's calculated ε∞, and HISS is a double range-separated hybrid. An even number of electrons was relaxed without spin, and then tested for a lower magnetic state in r²SCAN, but in the hybrids only at saddles with a narrow gap. \"HSE06, relaxed\" is no single point, but has each structure converged again in HSE06. At each charge DFT relaxed starting structures about the site, and for a full shell that stayed there a learned potential proposed more. The lowest form at the site was taken, which needn't be the lowest in the cell. Where hops were searched, it then settled, step by step, into any lower minimum that it reaches with its electrons kept, either over less than 0.2 eV or, if that minimum is no hop away, by a way no higher than its lowest hop. Values are for the settled form unless they say otherwise. Only forms with the H on metal were searched, and a hydroxyl beside trapped electrons may lie lower, as one did by 1.1 eV in r²SCAN in a cell of amorphous SnO₂. Further electrons count as the defect's if a metal within 4.2 Å of the H has a good share of them, so their trap may be a new bond beside it. Some starts at −1 moved metals, an O or the H by 1 to 3 Å to make room for one, and how fast such a form arises is unknown. The learned potential followed up only the first round of those starts, and only where that gave a new or lower form. A hop moves an O or H by over 1.5 Å to another site, or changes what an H is bonded to. It keeps any trapped electrons at every minimum and saddle on its way, and in r²SCAN has a barrier back of at least 0.15 eV. Its barrier is r²SCAN's highest saddle over the start, with no zero-point energy or correction for images. Where it has several, those within 0.1 eV of that one were tested too, and some lower ones, as where its prefactor is large. Its rate adds the waiting time over any of them that lengthens the wait by a quarter or more in some method. An untested one may still be the slowest. A rate is along that one way, and counts no time in any minimum but the start. A hop's end may fall further. A single hop may be undone, so these aren't the activation energies of diffusion. Climbing-image nudged elastic bands (NEBs) ran towards the likeliest neighbouring minima. A saddle was sought at each hump, and any that converged was relaxed down both sides, until saddles, or NEBs with no hump, joined the two ends, or a few rounds had run. The lowest hops found are given, with each sort of end in turn. Rates are from harmonic transition-state theory with quantum modes and no thermal expansion, times Skodje and Truhlar's tunnelling factor for a parabolic barrier. A prefactor is one saddle's rate divided by exp(−barrier/kT), so it includes the zero-point energy, which the barrier leaves out. Every method's rate has r²SCAN's prefactor, in which any other mode within 15 cm⁻¹ of zero counts as 15. The modes are the whole cell's, at the lower cutoff. Structures and charges are r²SCAN's. A metal counts as bonded to O and to H within 2.65 and 2.45 Å for In and 2.15 and 1.95 Å for Si. A bond to O is broken or made if it passes that by 0.15 Å on both sides. Coordinates are in Å from the O, the vacant site, the H or the middle of two H.", "film's_making": "The film is modelled by 6 cubic and periodic cells of 155 atoms, with no surface and no hydrogen of their own. They're fully oxidised (In at +3, Si at +4), so no cation dopes them, and they have no carriers. A learned potential cooled each from a melt, at 30 K/ps from 1,900 to 700 K, at no pressure. Its cations began mixed at random, and cells so small can't show whether they would separate. r²SCAN relaxed the cells to zero pressure, though a cube keeps a shear stress, mostly of 1 to 2 GPa, and aged them: it put a vacancy (neutral, and +2) or a proton at each O, or a hydride beside each metal atom, relaxed, undid that and relaxed again, and kept forms that were over 0.04 eV lower with no O–O or metal–metal bond. A wider search can still find lower ones. A sputtered or ALD film isn't made so, and its structure may differ.", "known_errors": "A random sample of defects was repeated, across some tens of amorphous oxides of In or Sn with various other cations. At the same structures, 55 r²SCAN barriers differed in VASP by 0.04 eV (root mean square; 5% of their mean). Against the RPA at the same structures, 227 barriers differed by 14% of their mean in r²SCAN, 8% in HSE06, 7% in DD-PBE0 and 18% in HISS (root mean squares). On average r²SCAN's were 7% lower, and HISS's 7% higher. The following tests are of the same methods in amorphous In–Ga–Zn oxides, and not in this film. At 34 sites r²SCAN's search was repeated with twice the effort and another seed. Of their 50 lowest barriers, 37 stayed within 0.05 eV. The rest moved by a median of 24%, and three several-fold, mostly as the defect began in another form. At the full cutoff and with opposite finite differences, 12 hops' r²SCAN prefactors moved by 0.08 of a decade (root mean square; 20%), but the harmonic approximation itself wasn't tested. Converged again in cells eight times as large, in r²SCAN at the lower cutoff, 61 barriers moved by 0.10 eV (root mean square; 12% of their mean), and most where the defect rearranges the film widely. Nine more had saddles whose filled level lay over r²SCAN's conduction edge or within 0.3 eV of it, and at least four of those ionised. Even with their electrons kept at the defect, the nine fell by 25% on average (17% in HSE06 at those structures), and two by over 75%.", "lab_check": "Nothing that this method gives for defects in this film has been checked against measurements. Against six measured amorphous oxides with Sn or Mg, HSE06's gaps were on average 31% too narrow, and HISS's and DD-PBE0's 12 and 15% off (root mean squares). What follows is of the same method in oxides of In, Ga and Zn alone. We found no measured barrier or rate that is known to be this defect's, so these values are unchecked. Models of films' anneals and transistors' drift that were built on like calculations have missed their tests against measurements.", "cell": {"atoms": "In50 Si10 O95", "side_Å": 12.6, "film's_density_g/cm³": 6.14}, "site": "cell 1, site 111 (In4), an O that was chosen at random, apart from its cell's others", "charges": [{"charge": "+1", "start": {"vacant_O_site_in_the_perfect_film": {"its_metals_(and_how_many_O_each_has)": "In at 2.08 Å (4 O), In at 2.17 Å (6 O), In at 2.26 Å (6 O), In at 2.53 Å (7 O)", "Bader_charge_e": -1.25, "electron's_potential_energy_over_the_mean_at_O_eV": 0.21}, "hydrogen_is": "H on metal", "hydrogen": [{"nearest_O_Å": 2.439, "its_metals": "In at 1.76 Å (3 O), In at 2.29 Å (5 O)", "Bader_charge_e": -0.4}]}, "search": "36 relaxations at neighbouring places, 20 NEBs and 26 saddles", "ionising": "It can give electrons to the conduction band, as it becomes a hydroxyl. In r²SCAN the lowest such way found has its top 0.67 eV over the start. That is only an upper bound, and has no rate, since the band lies well over its true edge at this k-point.", "hops": [{"hop": "from H on metal to a hydroxyl", "saddles_on_the_way": 1, "H_moves_Å": [1.47], "film's_change": {"furthest_move": "O by 0.31 Å"}, "saddle": {"its_unstable_mode_moves_most": "H", "hydrogen": [{"nearest_O_Å": 1.437, "next_O_Å": 2.67, "between_those_O_Å": 2.82, "nearest_O's_metals": "In at 2.18 Å (5 O), In at 2.18 Å (5 O), In at 2.43 Å (6 O)", "its_metals": "In at 1.88 Å (3 O)", "Bader_charge_e": 0.0}], "atoms_within_3.5_Å_of_the_moving_H_xyz": "H 0.00 0.00 0.00; O 0.79 0.36 -1.14; In -1.16 -0.65 1.33; In 2.22 -1.08 -0.34; In 0.94 2.38 -0.33; O 0.64 -2.44 -0.87; In -0.07 -1.44 -2.52; O -2.96 0.18 0.36; O 1.04 2.27 1.96; O -2.10 -1.72 -1.80; O -0.94 3.19 0.20; O -0.97 0.72 3.16; O -2.04 1.48 -2.42", "imaginary_wavenumber_cm⁻¹": 939}, "end": {"hydrogen_is": "a hydroxyl", "hydrogen": [{"nearest_O_Å": 0.995, "next_O_Å": 2.65, "between_those_O_Å": 2.85, "nearest_O's_metals": "In at 2.25 Å (5 O), In at 2.29 Å (5 O), In at 2.60 Å (6 O)", "Bader_charge_e": 0.5}], "trapped_electrons": {"of_the_highest_filled_level": "In with 3 O has 25% (and gains 0.78 e)"}}, "end_over_the_start_eV": {"r²SCAN": 0.01, "HSE06": -0.07, "DD-PBE0": -0.02, "HISS": 0.18, "HSE06, relaxed": -0.08}, "barrier_eV": {"r²SCAN": 0.52, "HSE06": 0.53, "DD-PBE0": 0.57, "HISS": 0.71, "HSE06, relaxed": 0.54}, "barrier's_range_across_methods": {"eV": 0.19, "percent_of_their_mean": 34}, "zero-point_change_eV": -0.05, "rates": {"100 °C": {"prefactor_THz": 36.0, "log10_of_the_rate_per_second": {"r²SCAN": 6.5, "HSE06": 6.4, "DD-PBE0": 5.9, "HISS": 3.9, "HSE06, relaxed": 6.3}, "range_in_decades": 2.6, "H's_rate_over_D's": 2.5}, "250 °C": {"prefactor_THz": 19.0, "log10_of_the_rate_per_second": {"r²SCAN": 8.2, "HSE06": 8.1, "DD-PBE0": 7.8, "HISS": 6.4, "HSE06, relaxed": 8.1}, "range_in_decades": 1.9, "H's_rate_over_D's": 1.9}, "400 °C": {"prefactor_THz": 14.0, "log10_of_the_rate_per_second": {"r²SCAN": 9.2, "HSE06": 9.2, "DD-PBE0": 8.9, "HISS": 7.8, "HSE06, relaxed": 9.1}, "range_in_decades": 1.4, "H's_rate_over_D's": 1.6}}}, {"hop": "from H on metal to a hydroxyl", "saddles_on_the_way": 1, "H_moves_Å": [2.51], "film's_change": {"furthest_move": "O by 0.78 Å", "move_over_0.5_Å": "1 O"}, "saddle": {"its_unstable_mode_moves_most": "H", "hydrogen": [{"nearest_O_Å": 1.542, "its_metals": "In at 1.82 Å (3 O)", "Bader_charge_e": -0.03}], "atoms_within_3.5_Å_of_the_moving_H_xyz": "H 0.00 0.00 0.00; O 0.72 -0.88 -1.04; In -1.09 0.79 1.23; In 2.35 0.56 -0.58; O 1.01 1.93 -1.56; In 0.06 0.16 -2.71; O -1.36 -1.13 2.19; O -1.96 -0.18 -2.04; O 2.75 -0.66 1.09; O 0.97 0.06 3.03; In 0.40 -2.99 -1.23; O -2.78 1.71 0.17", "imaginary_wavenumber_cm⁻¹": 690}, "end": {"hydrogen_is": "a hydroxyl", "hydrogen": [{"nearest_O_Å": 0.993, "next_O_Å": 1.78, "between_those_O_Å": 2.77, "nearest_O's_metals": "In at 2.16 Å (6 O), In at 2.18 Å (6 O), In at 2.42 Å (5 O)", "Bader_charge_e": 0.61}], "trapped_electrons": {"of_the_highest_filled_level": "In with 3 O has 24% (and gains 0.65 e)"}}, "end_over_the_start_eV": {"r²SCAN": -0.52, "HSE06": -0.61, "DD-PBE0": -0.54, "HISS": -0.35, "HSE06, relaxed": -0.62}, "barrier_eV": {"r²SCAN": 0.6, "HSE06": 0.64, "DD-PBE0": 0.68, "HISS": 0.82, "HSE06, relaxed": 0.65}, "barrier's_range_across_methods": {"eV": 0.22, "percent_of_their_mean": 32}, "zero-point_change_eV": -0.05, "rates": {"100 °C": {"prefactor_THz": 17.0, "log10_of_the_rate_per_second": {"r²SCAN": 5.1, "HSE06": 4.6, "DD-PBE0": 4.1, "HISS": 2.2, "HSE06, relaxed": 4.5}, "range_in_decades": 3.0, "H's_rate_over_D's": 1.9}, "250 °C": {"prefactor_THz": 11.0, "log10_of_the_rate_per_second": {"r²SCAN": 7.3, "HSE06": 6.8, "DD-PBE0": 6.5, "HISS": 5.2, "HSE06, relaxed": 6.8}, "range_in_decades": 2.1, "H's_rate_over_D's": 1.6}, "400 °C": {"prefactor_THz": 8.7, "log10_of_the_rate_per_second": {"r²SCAN": 8.5, "HSE06": 8.1, "DD-PBE0": 7.9, "HISS": 6.8, "HSE06, relaxed": 8.1}, "range_in_decades": 1.6, "H's_rate_over_D's": 1.5}}, "notes": ["At the end, in r²SCAN, the highest filled level lies over the conduction edge or within 0.3 eV of it, so in a larger cell the band may take its electrons."]}, {"hop": "from H on metal to a hydroxyl", "saddles_on_the_way": 1, "H_moves_Å": [2.79], "film's_change": {"furthest_move": "In by 0.69 Å", "move_over_0.5_Å": "2 In and 2 O", "bonds_broken": "2 In–O", "bonds_made": "4 In–O"}, "saddle": {"its_unstable_mode_moves_most": "H", "hydrogen": [{"nearest_O_Å": 1.806, "its_metals": "In at 1.73 Å (3 O)", "Bader_charge_e": -0.07}], "atoms_within_3.5_Å_of_the_moving_H_xyz": "H 0.00 0.00 0.00; In 0.76 -0.86 1.30; O -1.43 0.88 -0.67; O -0.50 -1.57 -2.29; O 0.72 0.78 2.77; O 2.51 0.48 -1.74; In -2.17 -0.21 -2.24; In -2.76 1.44 0.78; O 0.65 3.21 -0.32; In 0.51 2.70 1.85; O 2.17 -2.27 -1.23; O 0.24 -2.69 2.06; In 1.51 -1.17 -2.90", "imaginary_wavenumber_cm⁻¹": 267}, "end": {"hydrogen_is": "a hydroxyl", "hydrogen": [{"nearest_O_Å": 0.973, "next_O_Å": 2.54, "between_those_O_Å": 2.88, "nearest_O's_metals": "In at 2.10 Å (5 O), In at 2.12 Å (6 O)", "Bader_charge_e": 0.56}], "trapped_electrons": {"of_the_highest_filled_level": "In with 3 O has 34% (and gains 0.99 e)"}}, "end_over_the_start_eV": {"r²SCAN": -0.42, "HSE06": -0.58, "DD-PBE0": -0.58, "HISS": -0.56, "HSE06, relaxed": -0.55}, "barrier_eV": {"r²SCAN": 0.9, "HSE06": 0.84, "DD-PBE0": 0.84, "HISS": 0.85}, "barrier's_range_across_methods": {"eV": 0.06, "percent_of_their_mean": 8}, "zero-point_change_eV": 0.01, "rates": {"100 °C": {"prefactor_THz": 2.5, "log10_of_the_rate_per_second": {"r²SCAN": 0.2, "HSE06": 1.1, "DD-PBE0": 1.1, "HISS": 0.9}, "range_in_decades": 0.9, "H's_rate_over_D's": 1.4}, "250 °C": {"prefactor_THz": 2.6, "log10_of_the_rate_per_second": {"r²SCAN": 3.7, "HSE06": 4.3, "DD-PBE0": 4.3, "HISS": 4.2}, "range_in_decades": 0.6, "H's_rate_over_D's": 1.3}, "400 °C": {"prefactor_THz": 2.6, "log10_of_the_rate_per_second": {"r²SCAN": 5.6, "HSE06": 6.1, "DD-PBE0": 6.1, "HISS": 6.0}, "range_in_decades": 0.5, "H's_rate_over_D's": 1.3}}, "notes": ["At the saddle, relaxing in HSE06 led to another structure, with a move of 0.5 Å, so that has no value."]}]}], "note_on_the_runs": "A run of rough relaxations has up to four, with the time of all and the steps of the longest.", "run_times": ["rough r²SCAN relaxations of a search, in our DFT code, 9 runs (155 atoms): 383 to 729 s each on 4 vCPUs (AMD EPYC, Intel Xeon).", "rough r²SCAN bands, with their saddles and descents, in our DFT code, 20 runs (155 atoms): 324 to 3,739 s each on 4 vCPUs (AMD EPYC, Intel Xeon).", "r²SCAN saddle search and single point, in our DFT code, 4 runs (155 atoms): 158 to 509 s each on 8 vCPUs (AMD EPYC, Intel Xeon).", "single points in HSE06, DD-PBE0, HISS, with the search for lower states, in our DFT code, 6 runs (155 atoms): 35 to 37 s each on one H100.", "HSE06 saddle search and single point, in our DFT code, 3 runs (155 atoms): 27 to 47 s each on one H100.", "r²SCAN relaxation and single point, in our DFT code, 3 runs (155 atoms): 128 to 191 s each on 8 vCPUs (AMD EPYC).", "HSE06 relaxation and single point, in our DFT code, 3 runs (155 atoms): 21 to 24 s each on one H100.", "the whole cell's rough r²SCAN force constants, by finite differences, in our DFT code, 4 runs (155 atoms): 134 to 148 s each on one H100."]}